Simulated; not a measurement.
{"formula": "MgTi8S16", "space_group": "P-3m1", "property": "plasma frequency and Fermi velocity", "method": {"name": "r²SCAN+rVV10", "program": "The DFT code and BoltzTraP2 26.3.1", "known_error": "In our tests on 28 metals, its plasma frequencies missed the measured ones by 13% in the median and were mostly too high, most of all in the magnets Fe and FeSn, at 1.7 and 2.6 times the measured."}, "notes": ["BoltzTraP2 interpolated the bands from 377 irreducible k-points. The sums over the Fermi surface are at 300 K, without spin–orbit coupling. The plasma frequency is Drude's, unscreened. All electrons are taken to have one mean free path λ, which isn't calculated. Correlations that make electrons heavier are left out."], "caution": "The crystal's structure or ground state is in some doubt; see the notes after the results.", "values": {"plasma_frequency_eV": 2.14, "rms_fermi_velocity_1e5_m_per_s": 2.74, "resistivity_times_mean_free_path_1e-16_ohm_m2": 30.8, "lowest_plasma_frequency_eV": 0.63, "highest_plasma_frequency_eV": 2.58, "resistivity_times_mean_free_path_along_best_axis_1e-16_ohm_m2": 21.2, "resistivity_times_mean_free_path_along_worst_axis_1e-16_ohm_m2": 321}, "structure": {"cell": {"a": 6.816, "c": 11.847}, "sites": [["Mg", "1a", 0, 0, 0], ["Ti", "2c", 0, 0, 0.2669], ["Ti", "6i", 0.4974, 0.5026, 0.2578], ["S", "2d", "1/3", "2/3", 0.1359], ["S", "2d", "1/3", "2/3", 0.6272], ["S", "6i", 0.166, 0.834, 0.863], ["S", "6i", 0.168, 0.832, 0.3785]], "relaxed_in": "r²SCAN+rVV10", "starting_structure": "a guess, made by putting other elements into another crystal's structure, and relaxing or resizing it with learned potentials"}, "ground_state": {"method": "r²SCAN+rVV10", "program": "dft", "energy_above_hull_meV_per_atom": 0, "magnetic_order": "none"}, "notes_on_the_results": {"notes": ["The plasma frequency is 2.58 eV in the ab plane and 0.63 along c, with a root mean square of 2.14. On their own k-mesh, these sums have 0.44 states per eV and atom at the Fermi level.", "The resistivity times λ is 21.2 × 10⁻¹⁶ Ω m² in the ab plane and 321 along c, with a harmonic mean of 30.8.", "The remaining notes are on the crystal's structure and ground state.", "Learned potentials relaxed some other structures of this formula and put them higher, and DFT didn't calculate them, so one may still be lower."]}, "run_times": {"this_property": ["r²SCAN+rVV10 single point with band energies, 7 runs (25 atoms, 144 k-points): from 14 s (bands at 28 k-points) to 50 s (bands at 320 k-points) on 16 vCPUs (AMD EPYC), summing to 3.9 min.", "BoltzTraP2, band interpolation and Boltzmann transport, 4 runs (25 atoms, 10 bands): from 3 s (28 irreducible k-points) to 5 s (377 irreducible k-points) on 4 vCPUs (AMD EPYC), summing to 15 s.", "Together these used 63 vCPU-minutes."]}}